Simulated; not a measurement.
{"formula": "Ca2NbN3", "space_group": "Cmce", "property": "Bader charges", "method": {"name": "r²SCAN, with Bader's analysis of the density", "program": "our DFT code", "known_error": "In our tests on over 100 crystals, our DFT code's and VASP's mean charges of an element differed by 0.01 e in the median, and by about 0.3 e at most, in perchlorates, where our DFT code's match a calculation with all the electrons."}, "notes": ["Sites are numbered by element in the order of the structure's list, and are given only where an element's atoms differ by 0.05 e or more.", "A Bader charge is not an oxidation state: in a salt it's usually smaller, and in an alloy it also counts how the atoms share the space.", "Our own script averages the atoms' charges, and gives any maximum of the density on a bond between two like atoms of a non-metal or metalloid to those atoms.", "The remaining notes are on the crystal's structure and ground state.", "The gap in r²SCAN is typically 20 to 30% too narrow, by our tests."], "caution": "The crystal's structure or ground state is in some doubt; see the notes after the results.", "structure": {"cell": {"a": 5.791, "b": 11.081, "c": 11.605}, "sites": [["Ca", "8f", 0, 0.0357, 0.1482], ["Ca", "8f", 0, 0.1272, 0.5797], ["Nb", "8f", 0, 0.2532, 0.3418], ["N", "8e", 0.25, 0.3243, 0.25], ["N", "8f", 0, 0.0804, 0.3628], ["N", "8f", 0, 0.1586, 0.9807]], "relaxed_in": "r²SCAN", "starting_structure": "a guess, made by putting other elements into a known structure and scaling its cell"}, "values": {"mean_charges_e": {"Ca": 1.5, "Nb": 2.2, "N": -1.73}, "charges_of_unlike_sites_e": {"N1": -1.71, "N2": -1.8, "N3": -1.7}, "mean_basin_volumes_Å3": {"Ca": 13.1, "Nb": 11.9, "N": 18.4}}, "ground_state": {"method": "r²SCAN", "program": "our DFT code", "energy_above_hull_meV_per_atom": 108, "magnetic_order": "none"}, "notes_on_the_results": {"notes": ["The remaining notes are on the crystal's structure and ground state.", "The crystal's relaxation moved far from the starting structure.", "The crystal lies 108 meV per atom above another structure of this formula, one from our own calculations in space group Cc."]}, "run_times": {"this_property": ["Our DFT code, r²SCAN single point with Bader charges (24 atoms, 120 k-points): 12 s on 16 vCPUs (AMD EPYC)."]}}